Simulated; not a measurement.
{"material": "Pm-3m NbO(100) on P4₂/nmc ZrO₂(001)", "family": "metals on semiconductors and insulators", "design": {"substrate": "ZrO2 P4_2/nmc", "film": "NbO", "fit": 1}, "method": "One abrupt interface between two stoichiometric slabs in vacuum, at 0 K, with the film strained to the substrate. Indices are on the axes of each space group's standard setting. Each crystal was relaxed beforehand in r²SCAN+rVV10 in VASP. The learned potential PET-MAD ranked its faces and endings, and with D3 chose the arrangement, and but for magnetic metals and some other magnets set the film's thinning and inner displacements and each slab's far face, which DFT holds as they are. r²SCAN+rVV10 in our DFT code (PAW, 480 eV, dipole correction) relaxed up to 6 Å on each side of the interface, and the same atoms of each slab alone, for up to three pairs of endings. The values are those of the pair with the highest work of separation less the cost of its two cuts, which is the potential's less what the bare slabs gain in DFT. Band edges are those of the unstrained bulk crystals in HSE06, plus any spin–orbit shift from r²SCAN in VASP, lined up by the atoms' potentials in each slab's middle, and followed to the interface along any field there.", "check_against_measurements": {"summary": "The barriers were compared with published measurements on 249 pairs, whatever face was measured and with a pair's two barriers related by its measured gap, and were 0.45 eV off for electrons and 0.53 for holes (root mean square), with the largest misses on wide gaps. Their differences between two substrates under one metal beat predicting none, though for electrons only narrowly without the gaps of over 5 eV, but those between two metals on one substrate didn't: they were 0.44 eV off against 0.38, though 70% of those measured at 0.2 eV or more had the right sign. The works were compared with those of 62 pairs, mostly from liquid drops on ceramics or glass and then raised by 28% (the median by which the solid metals' calculated surface energies exceed their liquids' measured surface tensions), and were 0.76 J/m² too high on average, most of all on nitrides, SiC and diamond, and their differences were worse than predicting none (1.04 against 0.54 J/m²). The dipole is unchecked. Where two metals' barriers were calculated to differ by 0.65 eV or more, the measured difference was typically a third of that, so a ranking of metals is the calculation's, and may not hold in real contacts. The 25 electron barriers that were calculated at 0.6 eV or less, with 1.5 eV or more for holes, were 0.5 eV too low on average. About a fifth of the library was added after this comparison: most of its magnets, ordered alloys and semimetals, every crystal of over 24 atoms, and those with Pr, Nd or a noble gas. Eleven electron barriers with those metals, seven of them Cr's, were then 0.77 eV off, or 0.43 without Cr on BN, which was 2.2 eV too low. Three more were stopped unfinished.", "properties": {"electron barrier": {"bar": "missed, with an error in a change of substrate of 0.63 eV, against a bar of 0.40 and 1.31 for predicting no change", "least_change_taken_as_resolved": "0.65 eV"}, "hole barrier": {"bar": "missed, with an error in a change of substrate of 0.80 eV, against a bar of 0.40 and 1.71 for predicting no change", "least_change_taken_as_resolved": "0.8 eV"}}, "failed": {"a barrier's change between two metals on one substrate": "an error of 0.44 eV, against a bar of 0.40 and 0.38 for predicting no change", "work of separation": "an error in a change of 1.04 J/m², against a bar of 0.45 and 0.54 for predicting no change"}}, "warnings": ["Nothing tests how far the two crystals would react in time, or whether this interface could be grown. Other faces, endings or oxygen contents can give very different values."], "caution": "Some of these results are doubtful; see the notes after them.", "substrate": {"formula": "ZrO2", "space_group": "P4_2/nmc", "lattice_lengths_A": [3.596, 3.596, 5.201], "face": "(001)", "cells_in_the_ending": 1, "outer_planes_before_relaxing": "O, Zr at 1.0 Å, O at 2.1 Å, O at 2.6 Å", "on_the_relaxed_bare_face": "each element's outermost atom lies at a depth of 0.0 Å for O and 0.9 Å for Zr", "hse06_gap_eV": 5.69, "r2scan_rvv10_gap_without_spin_orbit_coupling_eV": 4.58, "spin_orbit_coupling_included": true, "bare_ionisation_energy_eV": 8.9, "bare_electron_affinity_eV": 3.21}, "film": {"formula": "NbO", "space_group": "Pm-3m", "lattice_lengths_A": [4.208, 4.208, 4.208], "face": "(100)", "cells_in_the_ending": 1, "outer_planes_before_relaxing": "Nb₂O, NbO₂ at 2.1 Å", "on_the_relaxed_bare_face": "each element's outermost atom lies at a depth of 0.0 Å for O and 1.0 Å for Nb", "note": "The lattice lengths are the unstrained crystal's, and the bare levels the strained film's.", "bare_work_function_eV": 2.97}, "fit": "4 cells of NbO(100) on 5 of ZrO₂(001), with [001] along [120], in 64.7 Å² and 177 atoms; the film is strained by −4.5% and −4.5% in the plane and +2.0% along its normal", "values": {"electron_barrier_eV": 1.17, "hole_barrier_eV": 4.53, "work_of_separation_J_per_m2": 1.89, "shortest_distance_across_A": 2.02, "interface_dipole_eV": -1.4}, "standard_errors": {}, "definitions": {"electron_barrier_eV": "The substrate's conduction edge less the Fermi level.", "hole_barrier_eV": "The Fermi level less the substrate's valence edge.", "work_of_separation_J_per_m2": "The energy to part the interface into two relaxed slabs, with the film still strained.", "shortest_distance_across_A": "The shortest distance between an atom of the substrate and one of the film.", "interface_dipole_eV": "How far joining raises the film's levels against the substrate's, from where a common vacuum level puts them."}, "search": ["the learned potential PET-MAD, with D3's dispersion, relaxed 32 placings of 2 pairs of endings, and has a work of separation of 2.03 J/m² for this one", "ZrO₂ ends, before relaxing and in one cell of its face, in O, Zr at 1.0 Å, O at 2.1 Å, O at 2.6 Å", "NbO ends, before relaxing and in one cell of its face, in Nb₂O, NbO₂ at 2.1 Å"], "other_endings": ["in the same DFT with NbO ending in NbO₂, Nb₂O at 2.1 Å, which ranks 1.06 J/m² behind: electron barrier 0.41 eV, hole barrier 5.28 eV, dipole −0.92 eV and work of separation 0.85 J/m², with a bare work function of 2.70 eV for NbO and Nb–O nearest across (its joined cell's furthest atom, of O, moved 0.33 Å)"], "bonding": "shortest distance across 2.02 Å (Nb–O, the film's atom first); contacts within 1.17 times their covalent radii and 0.7 Å of both atoms' shortest: Nb–O 12.4 per nm² at 2.02–2.41 Å, O–Zr 1.5 per nm² at 2.25 Å, Nb–Zr 1.5 per nm² at 3.11 Å", "structure": {"cell_A": [[3.596, 7.192, 0.0], [-7.192, 3.596, 0.0], [0.0, 0.0, 43.2]], "symbols": "O Zr O O Zr O O Zr O O Zr O O Zr O O Zr O O Zr O O Zr O O Zr O O Zr O O Zr O O Zr O O Zr O O Zr O O Zr O O Zr O O Zr O O Zr O O Zr O O Zr O O Zr O O Zr O O Zr O O Zr O O Zr O O Zr O O Zr O O Zr O O Zr O O Zr O O Zr O O Zr O O Zr O O Zr O O Zr O Nb O O Nb Nb O Nb O O Nb Nb O Nb O O Nb Nb O Nb O O Nb Nb O Nb O O Nb Nb O Nb O O Nb Nb O Nb O O Nb Nb O Nb O O Nb Nb O Nb O O Nb Nb O Nb O O Nb Nb O Nb O O Nb Nb O Nb O O Nb Nb O", "substrate_atoms": 105, "positions_from_the_learned_potential_A": [[-1.82, 3.6, 6.51], [-1.81, 5.4, 7.45], [-3.61, 5.4, 8.39], [-1.81, 3.6, 9.12], [-3.61, 3.6, 10.09], [-3.6, 5.4, 11.1], [-1.8, 3.6, 11.7], [-1.8, 5.39, 12.71], [-3.6, 5.39, 13.75], [-1.8, 3.6, 14.27], [-3.6, 3.6, 15.31], [-3.6, 5.39, 16.35], [-1.8, 3.6, 16.87], [-1.8, 5.39, 17.91], [-3.6, 5.41, 18.99], [-1.8, 3.62, 19.44], [-3.59, 3.61, 20.45], [-3.61, 5.38, 21.56], [-1.78, 3.61, 21.97], [-1.84, 5.36, 22.97], [-3.56, 5.83, 24.14], [-1.82, 7.2, 6.51], [-1.81, 9.0, 7.45], [-3.61, 9.0, 8.39], [-1.81, 7.2, 9.12], [-3.61, 7.19, 10.09], [-3.6, 8.99, 11.1], [-1.8, 7.19, 11.7], [-1.8, 8.99, 12.71], [-3.6, 8.99, 13.75], [-1.8, 7.19, 14.27], [-3.6, 7.19, 15.31], [-3.6, 8.99, 16.35], [-1.8, 7.19, 16.87], [-1.8, 8.99, 17.91], [-3.59, 9.0, 19.0], [-1.8, 7.22, 19.55], [-3.6, 7.23, 20.54], [-3.63, 9.02, 21.63], [-1.85, 7.23, 22.19], [-1.75, 9.06, 23.14], [-3.65, 9.69, 24.21], [-5.41, 3.6, 6.51], [-5.41, 5.4, 7.45], [-0.02, 1.81, 8.39], [-5.41, 3.6, 9.12], [3.58, 7.19, 10.09], [-0.01, 1.8, 11.1], [-5.4, 3.6, 11.7], [-5.39, 5.39, 12.71], [0.0, 1.8, 13.75], [-5.39, 3.6, 14.27], [0.0, 0.0, 15.31], [0.0, 1.8, 16.35], [-5.39, 3.6, 16.87], [-5.39, 5.39, 17.91], [0.0, 1.83, 18.97], [-5.4, 3.62, 19.49], [-7.18, 3.61, 20.52], [0.0, 1.8, 21.53], [-5.41, 3.61, 22.09], [-5.35, 5.34, 23.11], [0.04, 2.27, 23.95], [1.78, 3.6, 6.51], [1.78, 5.4, 7.45], [-0.02, 5.4, 8.39], [1.78, 3.6, 9.12], [-0.02, 3.6, 10.09], [-0.01, 5.4, 11.1], [1.8, 3.6, 11.7], [1.8, 5.39, 12.71], [0.0, 5.39, 13.75], [-5.39, 7.19, 14.27], [0.0, 3.6, 15.31], [0.0, 5.39, 16.35], [-5.39, 7.19, 16.87], [1.8, 5.39, 17.91], [0.0, 5.44, 18.97], [1.8, 3.62, 19.52], [-0.01, 3.58, 20.47], [0.04, 5.4, 21.52], [-5.33, 7.21, 22.17], [1.78, 5.42, 23.04], [-0.12, 5.64, 23.98], [1.78, 7.2, 6.51], [-1.81, 1.8, 7.45], [-3.61, 1.81, 8.39], [1.78, 7.2, 9.12], [-0.02, 7.19, 10.09], [-0.01, 8.99, 11.1], [1.8, 7.19, 11.7], [-1.8, 1.8, 12.71], [-3.6, 1.8, 13.75], [1.8, 7.19, 14.27], [0.0, 7.19, 15.31], [-3.6, 1.8, 16.35], [1.8, 7.19, 16.87], [-1.8, 1.8, 17.91], [-3.6, 1.82, 19.01], [1.8, 7.23, 19.52], [0.01, 7.22, 20.53], [-3.63, 1.85, 21.64], [1.76, 7.25, 22.15], [-1.83, 1.89, 23.07], [0.09, 8.32, 24.25], [0.59, 6.95, 36.56], [-0.31, 5.15, 36.69], [-1.21, 7.85, 36.69], [-1.21, 7.84, 34.62], [-0.31, 5.15, 34.62], [-2.11, 6.05, 34.37], [0.59, 6.95, 32.3], [-0.31, 5.15, 32.39], [-1.21, 7.84, 32.39], [-1.24, 7.86, 30.27], [-0.33, 5.11, 30.25], [-2.11, 6.05, 30.24], [0.59, 6.93, 28.02], [-0.3, 5.14, 28.12], [-1.23, 7.8, 28.13], [-1.16, 7.87, 25.98], [-0.16, 5.18, 25.92], [-2.03, 6.01, 26.08], [-1.21, 3.36, 36.56], [-2.11, 1.56, 36.69], [-3.01, 4.25, 36.69], [-3.01, 4.25, 34.62], [-2.11, 1.55, 34.62], [-3.91, 2.45, 34.37], [-1.21, 3.35, 32.3], [-2.11, 1.55, 32.39], [-3.01, 4.25, 32.39], [-2.99, 4.24, 30.21], [-2.09, 1.59, 30.25], [-3.91, 2.45, 30.15], [-1.23, 3.37, 28.03], [-2.08, 1.55, 28.13], [-3.0, 4.29, 28.01], [-3.14, 4.27, 25.68], [-2.28, 1.44, 25.99], [-3.95, 2.53, 26.29], [-3.01, 8.75, 36.56], [-3.91, 6.95, 36.69], [2.39, 6.05, 36.69], [2.39, 6.05, 34.62], [-3.91, 6.94, 34.62], [1.49, 4.25, 34.37], [-3.01, 8.74, 32.3], [-3.91, 6.95, 32.39], [2.38, 6.05, 32.39], [2.42, 6.03, 30.27], [-3.91, 6.95, 30.24], [1.49, 4.25, 30.22], [-3.0, 8.74, 28.05], [-3.91, 6.95, 28.11], [2.38, 6.04, 28.16], [2.47, 5.97, 26.03], [-3.92, 6.88, 25.95], [1.66, 4.27, 25.03], [-4.81, 5.15, 36.56], [-5.71, 3.35, 36.69], [0.59, 2.46, 36.69], [0.59, 2.45, 34.62], [-5.71, 3.35, 34.62], [-0.31, 0.65, 34.37], [-4.81, 5.15, 32.3], [-5.71, 3.35, 32.39], [0.59, 2.45, 32.39], [0.56, 2.46, 30.22], [-5.71, 3.35, 30.23], [-0.31, 0.65, 30.24], [-4.82, 5.16, 27.92], [-5.73, 3.37, 28.05], [0.58, 2.46, 28.09], [0.52, 2.53, 25.89], [-5.8, 3.27, 25.82], [-0.38, 0.7, 26.09]], "relaxed_positions_A": [[-1.82, 3.6, 6.51], [-1.81, 5.4, 7.45], [-3.61, 5.4, 8.39], [-1.81, 3.6, 9.12], [-3.61, 3.6, 10.09], [-3.6, 5.4, 11.1], [-1.8, 3.6, 11.7], [-1.8, 5.39, 12.71], [-3.6, 5.39, 13.75], [-1.8, 3.6, 14.27], [-3.6, 3.6, 15.31], [-3.6, 5.39, 16.35], [-1.8, 3.6, 16.87], [-1.8, 5.39, 17.91], [-3.6, 5.38, 18.94], [-1.8, 3.6, 19.44], [-3.6, 3.61, 20.46], [-3.6, 5.38, 21.52], [-1.76, 3.6, 21.97], [-1.86, 5.35, 22.96], [-3.51, 5.88, 24.14], [-1.82, 7.2, 6.51], [-1.81, 9.0, 7.45], [-3.61, 9.0, 8.39], [-1.81, 7.2, 9.12], [-3.61, 7.19, 10.09], [-3.6, 8.99, 11.1], [-1.8, 7.19, 11.7], [-1.8, 8.99, 12.71], [-3.6, 8.99, 13.75], [-1.8, 7.19, 14.27], [-3.6, 7.19, 15.31], [-3.6, 8.99, 16.35], [-1.8, 7.19, 16.87], [-1.8, 8.99, 17.91], [-3.6, 8.98, 18.97], [-1.79, 7.2, 19.52], [-3.6, 7.24, 20.55], [-3.63, 9.03, 21.59], [-1.84, 7.24, 22.16], [-1.75, 9.06, 23.13], [-3.67, 9.66, 24.16], [-5.41, 3.6, 6.51], [-5.41, 5.4, 7.45], [-0.02, 1.81, 8.39], [-5.41, 3.6, 9.12], [3.58, 7.19, 10.09], [-0.01, 1.8, 11.1], [-5.4, 3.6, 11.7], [-5.39, 5.39, 12.71], [0.0, 1.8, 13.75], [-5.39, 3.6, 14.27], [0.0, 0.0, 15.31], [0.0, 1.8, 16.35], [-5.39, 3.6, 16.87], [-5.39, 5.39, 17.91], [-0.0, 1.81, 18.93], [-5.41, 3.6, 19.47], [-7.19, 3.62, 20.54], [0.02, 1.82, 21.5], [-5.44, 3.63, 22.08], [-5.33, 5.36, 23.11], [0.09, 2.16, 23.98], [1.78, 3.6, 6.51], [1.78, 5.4, 7.45], [-0.02, 5.4, 8.39], [1.78, 3.6, 9.12], [-0.02, 3.6, 10.09], [-0.01, 5.4, 11.1], [1.8, 3.6, 11.7], [1.8, 5.39, 12.71], [0.0, 5.39, 13.75], [-5.39, 7.19, 14.27], [0.0, 3.6, 15.31], [0.0, 5.39, 16.35], [-5.39, 7.19, 16.87], [1.8, 5.39, 17.91], [0.0, 5.4, 18.93], [1.81, 3.6, 19.48], [0.0, 3.6, 20.49], [0.03, 5.41, 21.5], [-5.33, 7.22, 22.13], [1.77, 5.43, 23.08], [-0.16, 5.53, 24.0], [1.78, 7.2, 6.51], [-1.81, 1.8, 7.45], [-3.61, 1.81, 8.39], [1.78, 7.2, 9.12], [-0.02, 7.19, 10.09], [-0.01, 8.99, 11.1], [1.8, 7.19, 11.7], [-1.8, 1.8, 12.71], [-3.6, 1.8, 13.75], [1.8, 7.19, 14.27], [0.0, 7.19, 15.31], [-3.6, 1.8, 16.35], [1.8, 7.19, 16.87], [-1.8, 1.8, 17.91], [-3.6, 1.81, 18.97], [1.79, 7.21, 19.5], [0.01, 7.24, 20.55], [-3.64, 1.86, 21.61], [1.76, 7.25, 22.13], [-1.81, 1.89, 23.09], [0.09, 8.29, 24.26], [0.63, 6.89, 36.64], [-0.27, 5.09, 36.77], [-1.16, 7.78, 36.77], [-1.16, 7.78, 34.7], [-0.27, 5.08, 34.7], [-2.06, 5.98, 34.45], [0.63, 6.88, 32.38], [-0.27, 5.08, 32.47], [-1.17, 7.78, 32.46], [-1.17, 7.77, 30.33], [-0.27, 5.07, 30.32], [-2.06, 5.98, 30.22], [0.66, 6.87, 28.09], [-0.29, 5.11, 28.19], [-1.15, 7.77, 28.15], [-1.14, 7.8, 25.97], [-0.04, 5.1, 25.97], [-1.96, 5.93, 26.07], [-1.16, 3.29, 36.64], [-2.07, 1.49, 36.77], [-2.96, 4.19, 36.77], [-2.96, 4.18, 34.7], [-2.07, 1.49, 34.7], [-3.86, 2.39, 34.45], [-1.16, 3.28, 32.38], [-2.07, 1.49, 32.47], [-2.96, 4.18, 32.46], [-2.97, 4.18, 30.29], [-2.06, 1.5, 30.31], [-3.87, 2.38, 30.18], [-1.17, 3.32, 28.02], [-2.06, 1.51, 28.19], [-2.97, 4.2, 28.15], [-3.15, 4.24, 25.68], [-2.22, 1.39, 26.01], [-3.91, 2.48, 26.33], [-2.96, 8.68, 36.64], [-3.86, 6.88, 36.77], [2.43, 5.99, 36.77], [2.43, 5.98, 34.7], [-3.86, 6.88, 34.7], [1.53, 4.18, 34.45], [-2.96, 8.68, 32.38], [-3.86, 6.88, 32.47], [2.43, 5.98, 32.46], [2.43, 5.98, 30.35], [-3.86, 6.87, 30.33], [1.53, 4.18, 30.18], [-2.96, 8.64, 28.09], [-3.81, 6.83, 28.2], [2.46, 6.01, 28.24], [2.53, 5.85, 26.08], [-3.88, 6.83, 26.01], [1.75, 4.15, 24.93], [-4.76, 5.09, 36.64], [-5.66, 3.29, 36.77], [0.63, 2.39, 36.77], [0.64, 2.38, 34.7], [-5.66, 3.28, 34.7], [-0.27, 0.59, 34.45], [-4.76, 5.08, 32.38], [-5.66, 3.29, 32.47], [0.63, 2.39, 32.46], [0.63, 2.38, 30.28], [-5.66, 3.29, 30.3], [-0.27, 0.59, 30.22], [-4.78, 5.07, 28.0], [-5.68, 3.28, 28.14], [0.6, 2.35, 28.18], [0.61, 2.48, 25.96], [-5.77, 3.23, 25.89], [-0.35, 0.63, 26.12]], "largest_force_eV_per_A": 0.053}, "notes_on_the_results": {"known_limit": "Against measurements of liquid metals on crystals with a gap, this method's works of separation did worse than predicting no change. They are those of ideal, clean faces, and can be many times the measured ones, above all on diamond, SiC and nitrides. "}, "run_times": ["structure search with the learned potential PET-MAD and D3 (177 atoms): 313 s on 16 vCPUs (Intel Xeon).", "r²SCAN+rVV10 potentials and edges of a bulk crystal in our DFT code (6 atoms): 4 s on 16 vCPUs (AMD EPYC).", "HSE06 band edges of a bulk crystal in our DFT code (6 atoms): 6 s on 16 vCPUs (AMD EPYC).", "r²SCAN+rVV10 relaxation of a slab in our DFT code, 5 runs (72 to 177 atoms): 45 to 558 s each on 16 vCPUs (AMD EPYC, Intel Xeon).", "r²SCAN+rVV10 single point of a slab in our DFT code, 5 runs (72 to 177 atoms): 16 to 757 s each on 16 vCPUs (AMD EPYC, Intel Xeon)."]}